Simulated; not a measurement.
{"formula": "Ag2SiTe3", "space_group": "Cc", "property": "Raman spectrum", "method": {"name": "harmonic modes at Γ, from force constants by displacements in r²SCAN+rVV10, and Born charges and Raman tensors by perturbation theory in r²SCAN, with Placzek's formula for a powder's areas at 532 nm and 300 K, off resonance", "program": "The DFT code, with our own scripts for the modes, their symmetries and their areas", "known_error": "In our tests on 40 insulators, half of 110 measured Raman lines were met within 1.4%, and nine in ten within 7%; the line of largest area was the one that is measured strongest in 8 of 10 crystals (whose spectra we took from memory), and no efficiency was set against a measured one."}, "notes": ["Strongest means of largest area. Widths aren't calculated, and a narrow line may stand taller.", "Only a few kinds of bond are examined in naming a mode's motion, so it may also stretch others.", "Stability away from Γ wasn't calculated.", "The values leave out spin–orbit coupling.", "The remaining notes are on the crystal's structure and ground state.", "r²SCAN+rVV10 puts Cu's and Ag's filled d levels too high, so such a compound's gap is typically 0.6 to 1.1 eV too narrow, and can close.", "With spin–orbit coupling a gap in r²SCAN+rVV10 is usually too narrow, so it needn't be nearer the real one than the gap without."], "caution": "Some of these results are doubtful; see the notes after them.", "values": {"lines_allowed_by_symmetry": 33, "strongest_line_cm-1": 52, "strongest_line_percent_of_area": 17, "strongest_line_efficiency_1e-9_per_cm_per_sr": 14000, "total_efficiency_1e-9_per_cm_per_sr": 83000, "lines": [{"frequency_cm-1": 16, "symmetry": "A′", "area_percent_of_strongest": null, "kinetic_energy_and_motion": "Ag 59%, Te 40%"}, {"frequency_cm-1": 25, "symmetry": "A″", "area_percent_of_strongest": null, "kinetic_energy_and_motion": "Ag 60%, Te 39%"}, {"frequency_cm-1": 29, "symmetry": "A′", "area_percent_of_strongest": null, "kinetic_energy_and_motion": "Ag 55%, Te 44%"}, {"frequency_cm-1": 31, "symmetry": "A″", "area_percent_of_strongest": null, "kinetic_energy_and_motion": "Ag 59%, Te 40%"}, {"frequency_cm-1": 38, "symmetry": "A″", "area_percent_of_strongest": null, "kinetic_energy_and_motion": "Ag 67%, Te 30%"}, {"frequency_cm-1": 43, "symmetry": "A′", "area_percent_of_strongest": null, "kinetic_energy_and_motion": "Ag 59%, Te 37%"}, {"frequency_cm-1": 52, "symmetry": "A′", "area_percent_of_strongest": 100, "kinetic_energy_and_motion": "Ag 52%, Te 44%"}, {"frequency_cm-1": 59, "symmetry": "A″", "area_percent_of_strongest": 26, "kinetic_energy_and_motion": "Ag 51%, Te 44%"}, {"frequency_cm-1": 61, "symmetry": "A″", "area_percent_of_strongest": 3, "kinetic_energy_and_motion": "Te 50%, Ag 44%"}, {"frequency_cm-1": 75, "symmetry": "A′", "area_percent_of_strongest": 11, "kinetic_energy_and_motion": "Te 63%, Ag 27%"}, {"frequency_cm-1": 87, "symmetry": "A′", "area_percent_of_strongest": 27, "kinetic_energy_and_motion": "Ag 66%, Te 32%"}, {"frequency_cm-1": 93, "symmetry": "A″", "area_percent_of_strongest": "<1", "kinetic_energy_and_motion": "Ag 60%, Te 37%"}, {"frequency_cm-1": 104, "symmetry": "A″", "area_percent_of_strongest": 4, "kinetic_energy_and_motion": "Te 60%, Ag 37%"}, {"frequency_cm-1": 109, "symmetry": "A′", "area_percent_of_strongest": 35, "kinetic_energy_and_motion": "Te 89%"}, {"frequency_cm-1": 111, "symmetry": "A″", "area_percent_of_strongest": 4, "kinetic_energy_and_motion": "Te 76%, Ag 22%"}, {"frequency_cm-1": 116, "symmetry": "A′", "area_percent_of_strongest": 8, "kinetic_energy_and_motion": "Te 57%, Ag 41%"}, {"frequency_cm-1": 119, "symmetry": "A″", "area_percent_of_strongest": 11, "kinetic_energy_and_motion": "Te 65%, Ag 34%"}, {"frequency_cm-1": 133, "symmetry": "A′", "area_percent_of_strongest": 37, "kinetic_energy_and_motion": "Te 55%, Ag 45%"}, {"frequency_cm-1": 135, "symmetry": "A″", "area_percent_of_strongest": 19, "kinetic_energy_and_motion": "Te 71%, Ag 29%"}, {"frequency_cm-1": 137, "symmetry": "A′", "area_percent_of_strongest": 69, "kinetic_energy_and_motion": "Te 64%, Ag 36%"}, {"frequency_cm-1": 139, "symmetry": "A″", "area_percent_of_strongest": 20, "kinetic_energy_and_motion": "Te 75%, Ag 24%"}, {"frequency_cm-1": 141, "symmetry": "A′", "area_percent_of_strongest": 33, "kinetic_energy_and_motion": "Te 69%, Ag 30%"}, {"frequency_cm-1": 144, "symmetry": "A″", "area_percent_of_strongest": 7, "kinetic_energy_and_motion": "Te 75%, Ag 25%"}, {"frequency_cm-1": 148, "symmetry": "A′", "area_percent_of_strongest": 75, "kinetic_energy_and_motion": "Te 84%"}, {"frequency_cm-1": 151, "symmetry": "A″", "area_percent_of_strongest": 1, "kinetic_energy_and_motion": "Te 90%"}, {"frequency_cm-1": 152, "symmetry": "A′", "area_percent_of_strongest": 7, "kinetic_energy_and_motion": "Te 61%, Ag 38%"}, {"frequency_cm-1": 155, "symmetry": "A″", "area_percent_of_strongest": 1, "kinetic_energy_and_motion": "Te 57%, Ag 43%"}, {"frequency_cm-1": 263, "symmetry": "A′", "area_percent_of_strongest": 12, "kinetic_energy_and_motion": "Si 85%, Te 15%; stretches Si–Te"}, {"frequency_cm-1": 303, "symmetry": "A″", "area_percent_of_strongest": 3, "kinetic_energy_and_motion": "Si 93%; stretches Si–Te"}, {"frequency_cm-1": 319, "symmetry": "A″", "area_percent_of_strongest": 3, "kinetic_energy_and_motion": "Si 88%; stretches Si–Te"}, {"frequency_cm-1": 336, "symmetry": "A′", "area_percent_of_strongest": 50, "kinetic_energy_and_motion": "Si 89%; stretches Si–Te"}, {"frequency_cm-1": 369, "symmetry": "A″", "area_percent_of_strongest": 2, "kinetic_energy_and_motion": "Si 89%; stretches Si–Te"}, {"frequency_cm-1": 373, "symmetry": "A′", "area_percent_of_strongest": 17, "kinetic_energy_and_motion": "Si 89%; stretches Si–Te"}], "optical_modes_by_where_symmetry_allows_them": {"Raman and infrared": "16A′ + 17A″"}, "mean_electronic_permittivity": 10.78}, "structure": {"cell": {"a": 7.431, "b": 13.48, "c": 7.399, "beta": 105.87}, "sites": [["Ag", "4a", 0, 0.0958, 0], ["Ag", "4a", 0.0325, 0.2654, 0.5385], ["Si", "4a", 0.0421, 0.42, 0.0421], ["Te", "4a", 0.3884, 0.4161, 0.1143], ["Te", "4a", 0.3988, 0.0695, 0.1777], ["Te", "4a", 0.4135, 0.2321, 0.6507]], "relaxed_in": "r²SCAN+rVV10", "starting_structure": "a guess, made by putting other elements into another crystal's structure, and relaxing or resizing it with learned potentials"}, "ground_state": {"method": "r²SCAN+rVV10", "program": "dft", "energy_above_hull_meV_per_atom": 21, "magnetic_order": "none"}, "notes_on_the_results": {"notes": ["Its lines under 50 cm⁻¹ aren't counted among the strongest, in the shares or in the efficiencies. They lie close to the laser's own line, and their areas go nearly as the inverse square of an unsure frequency. As calculated, and in percent of the strongest line above 50 cm⁻¹, those areas are 105 at 16, 10 at 25, 18 at 29, 45 at 31, 17 at 38 and 3 at 43 cm⁻¹.", "The line at 148 cm⁻¹ is 75% as strong as the strongest, so the calculation's error could make them change places.", "In the vibration at 52 cm⁻¹, with the largest move of an atom taken as 0.1 Å, the first-order changes of length include 0.00 to +0.02 Å for Si–Te (2.48 to 2.62 Å long, and changing most at 2.62) and −0.10 to +0.03 Å for Ag–Te (2.73 to 2.92 Å long, and changing most at 2.92).", "For the three strongest lines above 50 cm⁻¹, the sites with at least 15% of the kinetic energy are: Ag1 (35%), Te3 (19%), Te1 (19%) and Ag2 (16%) in the A′ line at 52 cm⁻¹; Te1 (34%), Te3 (34%) and Te2 (15%) in the A′ line at 148 cm⁻¹; Te3 (36%), Ag2 (29%) and Te2 (16%) in the A′ line at 137 cm⁻¹. An element's sites are numbered in the structure's order.", "With a least direct gap of only 0.71 eV in r²SCAN+rVV10, the Raman strengths are rough, and in our test a gap of 1.2 eV gave ZnO the wrong strongest line. They grow fast as a gap narrows, so any error in the gap shows in them, and a laser of 2.33 eV that is near the real gap, or above it, gives other strengths, by resonance.", "The lowest frequency is too near zero to tell whether the crystal would distort, since for such a vibration a real one under 20 cm⁻¹ can't be told from an imaginary one.", "Polar modes are given at their transverse frequencies, with only the Raman area that is scattered within about 15 cm⁻¹ of those. Their longitudinal and oblique waves scatter at other frequencies, up to 382 cm⁻¹, and are left out of the lines, the total and the shares.", "The remaining notes are on the crystal's structure and ground state.", "Another structure of this formula, one built by analogy with a form of Ag₂SiS₃, in space group P2_1/c, lies 6 meV per atom below the crystal."]}, "run_times": {"this_property": ["r²SCAN+rVV10 finite-difference Γ-point phonons with their ground state (12 atoms, 5×5×5 k-mesh): 8.6 min on 16 vCPUs (AMD EPYC).", "r²SCAN DFPT permittivity and Born charges with their ground state (12 atoms, 5×5×5 k-mesh, further k-points of its own for the field's response): 4.7 min on 16 vCPUs (AMD EPYC).", "r²SCAN DFPT Raman tensors and χ⁽²⁾ with their ground state (12 atoms, 3×3×3 k-mesh, 288-point k-mesh for the density and further k-points of its own for the field's response): 44 min on 16 vCPUs (AMD EPYC).", "Together these used 15 vCPU-hours."]}}